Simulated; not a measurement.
{"material": "P6₃/mmc AuSn(0001) on C2/c GdNbO₄(010)", "family": "metals on semiconductors and insulators", "design": {"substrate": "GdNbO4", "film": "AuSn", "fit": 1}, "method": "One abrupt interface between two stoichiometric slabs in vacuum, at 0 K, with the film strained to the substrate. Indices are on the axes of each space group's standard setting. Each crystal was relaxed beforehand in r²SCAN+rVV10 in VASP. The learned potential PET-MAD ranked its faces and endings, and with D3 chose the arrangement, and but for magnetic metals and some other magnets set the film's thinning and inner displacements and each slab's far face, which DFT holds as they are. r²SCAN+rVV10 in our DFT code (PAW, 480 eV, dipole correction) relaxed up to 6 Å on each side of the interface, and the same atoms of each slab alone, for up to three pairs of endings. The values are those of the pair with the highest work of separation less the cost of its two cuts, which is the potential's less what the bare slabs gain in DFT. Band edges are those of the unstrained bulk crystals in HSE06, plus any spin–orbit shift from r²SCAN in VASP, lined up by the atoms' potentials in each slab's middle, and followed to the interface along any field there.", "check_against_measurements": {"summary": "The barriers were compared with published measurements on 249 pairs, whatever face was measured and with a pair's two barriers related by its measured gap, and were 0.45 eV off for electrons and 0.53 for holes (root mean square), with the largest misses on wide gaps. Their differences between two substrates under one metal beat predicting none, though for electrons only narrowly without the gaps of over 5 eV, but those between two metals on one substrate didn't: they were 0.44 eV off against 0.38, though 70% of those measured at 0.2 eV or more had the right sign. The works were compared with those of 62 pairs, mostly from liquid drops on ceramics or glass and then raised by 28% (the median by which the solid metals' calculated surface energies exceed their liquids' measured surface tensions), and were 0.76 J/m² too high on average, most of all on nitrides, SiC and diamond, and their differences were worse than predicting none (1.04 against 0.54 J/m²). The dipole is unchecked. Where two metals' barriers were calculated to differ by 0.65 eV or more, the measured difference was typically a third of that, so a ranking of metals is the calculation's, and may not hold in real contacts. The 25 electron barriers that were calculated at 0.6 eV or less, with 1.5 eV or more for holes, were 0.5 eV too low on average. About a fifth of the library was added after this comparison: most of its magnets, ordered alloys and semimetals, every crystal of over 24 atoms, and those with Pr, Nd or a noble gas. Eleven electron barriers with those metals, seven of them Cr's, were then 0.77 eV off, or 0.43 without Cr on BN, which was 2.2 eV too low. Three more were stopped unfinished.", "properties": {"electron barrier": {"bar": "missed, with an error in a change of substrate of 0.63 eV, against a bar of 0.40 and 1.31 for predicting no change", "least_change_taken_as_resolved": "0.65 eV"}, "hole barrier": {"bar": "missed, with an error in a change of substrate of 0.80 eV, against a bar of 0.40 and 1.71 for predicting no change", "least_change_taken_as_resolved": "0.8 eV"}}, "failed": {"a barrier's change between two metals on one substrate": "an error of 0.44 eV, against a bar of 0.40 and 0.38 for predicting no change", "work of separation": "an error in a change of 1.04 J/m², against a bar of 0.45 and 0.54 for predicting no change"}}, "known_limit": "Against measurements of liquid metals on crystals with a gap, this method's works of separation did worse than predicting no change. They are those of ideal, clean faces, and can be many times the measured ones, above all on diamond, SiC and nitrides. Where our DFT code holds a lanthanide's 4f shell in the core, it uses pslibrary's PAW files with an added f projector. That projector was set by agreement with VASP, so a repeat in VASP isn't wholly independent.", "warnings": ["The 4f electrons of Gd are held in the core, as for a trivalent atom, by pslibrary's PAW files with an added f projector that was set by agreement with VASP.", "Nothing tests how far the two crystals would react in time, or whether this interface could be grown. Other faces, endings or oxygen contents can give very different values."], "caution": "Some of these results are doubtful; see the notes after them.", "substrate": {"formula": "GdNbO4", "space_group": "C2/c", "lattice_lengths_A": [7.089, 11.015, 5.095], "face": "(010)", "cells_in_the_ending": 1, "outer_planes_before_relaxing": "O₂, GdNb at 1.0 Å, O₂ at 2.0 Å, O₂ at 2.7 Å", "on_the_relaxed_bare_face": "each element's outermost atom lies at a depth of 0.0 Å for O, 1.0 Å for Gd and 1.1 Å for Nb", "hse06_gap_eV": 5.19, "r2scan_rvv10_gap_without_spin_orbit_coupling_eV": 4.12, "spin_orbit_coupling_included": true, "bare_ionisation_energy_eV": 8.29, "bare_electron_affinity_eV": 3.11}, "film": {"formula": "AuSn", "space_group": "P6_3/mmc", "lattice_lengths_A": [4.334, 4.334, 5.586], "face": "(0001)", "cells_in_the_ending": 1, "outer_planes_before_relaxing": "Au, Sn at 1.4 Å, Au at 2.8 Å", "on_the_relaxed_bare_face": "each element's outermost atom lies at a depth of 0.0 Å for Sn and 1.1 Å for Au", "note": "The lattice lengths are the unstrained crystal's, and the bare levels the strained film's.", "bare_work_function_eV": 4.12}, "fit": "5 cells of AuSn(0001) on 3 of GdNbO₄(010), with [1-100] along [102], in 81.2 Å² and 194 atoms; the film is strained by +2.8% and −2.9% in the plane and +0.5% along its normal", "values": {"electron_barrier_eV": 1.07, "hole_barrier_eV": 4.12, "work_of_separation_J_per_m2": 0.29, "shortest_distance_across_A": 2.28, "interface_dipole_eV": -0.06}, "standard_errors": {}, "definitions": {"electron_barrier_eV": "The substrate's conduction edge less the Fermi level.", "hole_barrier_eV": "The Fermi level less the substrate's valence edge.", "work_of_separation_J_per_m2": "The energy to part the interface into two relaxed slabs, with the film still strained.", "shortest_distance_across_A": "The shortest distance between an atom of the substrate and one of the film.", "interface_dipole_eV": "How far joining raises the film's levels against the substrate's, from where a common vacuum level puts them."}, "search": ["the learned potential PET-MAD, with D3's dispersion, relaxed 32 placings of 2 pairs of endings, and has a work of separation of 0.59 J/m² for this one", "GdNbO₄ ends, before relaxing and in one cell of its face, in O₂, GdNb at 1.0 Å, O₂ at 2.0 Å, O₂ at 2.7 Å", "AuSn ends, before relaxing and in one cell of its face, in Au, Sn at 1.4 Å, Au at 2.8 Å", "the potential has no spin, and was given Y in place of Gd"], "other_endings": ["in the same DFT with AuSn ending in Sn, Au at 1.4 Å, Sn at 2.8 Å, which ranks 0.12 J/m² behind: electron barrier 0.64 eV, hole barrier 4.55 eV, dipole +0.60 eV and work of separation 0.39 J/m², with a bare work function of 4.35 eV for AuSn and Sn–O nearest across (its joined cell's furthest atom, of O, moved 0.39 Å)"], "bonding": "shortest distance across 2.28 Å (Sn–O, the film's atom first); contacts within 1.17 times their covalent radii and 0.7 Å of both atoms' shortest: Sn–O 1.2 per nm² at 2.28 Å, Au–Gd 2.5 per nm² at 3.26–3.52 Å", "structure": {"cell_A": [[5.493, 5.31, 0.0], [-9.792, 5.31, 0.0], [0.0, 0.0, 50.4]], "symbols": "O O Gd Nb O O O O Nb Gd O O O O Gd Nb O O O O Nb Gd O O O O Gd Nb O O O O Nb Gd O O O O Gd Nb O O O O Nb Gd O O O O Gd Nb O O O O Nb Gd O O O O Gd Nb O O O O Nb Gd O O O O Gd Nb O O O O Nb Gd O O O O Gd Nb O O O O Nb Gd O O O O Gd Nb O O O O Nb Gd O O O O Gd Nb O O O O Nb Gd O O O O Gd Nb O O O O Nb Gd O O O O Gd Nb O O O O Nb Gd O O Sn Au Sn Au Sn Au Sn Au Sn Au Sn Au Sn Au Sn Au Sn Au Sn Au Sn Au Sn Au Sn Au Sn Au Sn Au Sn Au Sn Au Sn Au Sn Au Sn Au Sn Au Sn Au Sn Au Sn Au Sn Au", "substrate_atoms": 144, "positions_from_the_learned_potential_A": [[-4.95, 4.22, 7.51], [-1.89, 6.41, 7.51], [-3.22, 7.97, 8.5], [-0.88, 5.31, 8.56], [-7.19, 4.04, 9.37], [0.35, 6.58, 9.38], [-2.25, 6.63, 10.19], [-4.19, 9.3, 10.19], [-3.42, 5.31, 10.96], [-0.68, 7.97, 11.2], [-4.64, 6.16, 12.08], [-7.3, 4.46, 12.08], [-2.03, 7.12, 12.95], [-4.42, 8.81, 12.95], [-5.97, 5.31, 13.85], [-3.22, 7.96, 14.09], [-4.38, 6.67, 14.92], [-2.07, 9.26, 14.92], [-5.02, 3.95, 15.62], [-1.83, 6.67, 15.62], [-0.68, 7.96, 16.44], [-3.42, 5.31, 16.69], [-1.87, 8.81, 17.58], [0.52, 7.12, 17.58], [-4.78, 4.47, 18.46], [-2.07, 6.15, 18.46], [-3.22, 7.96, 19.36], [-0.88, 5.31, 19.6], [-7.12, 4.01, 20.42], [0.27, 6.61, 20.42], [-2.27, 6.61, 21.13], [-4.18, 9.32, 21.13], [-3.42, 5.31, 21.95], [-0.68, 7.96, 22.2], [-4.62, 6.15, 23.09], [-7.32, 4.47, 23.09], [-2.02, 7.12, 23.98], [-4.44, 8.82, 23.98], [-5.97, 5.31, 24.8], [-3.22, 7.98, 25.08], [-4.46, 6.71, 25.9], [-2.03, 9.28, 25.87], [-4.95, 3.97, 26.67], [-1.92, 6.66, 26.64], [-0.68, 7.95, 27.4], [-3.43, 5.32, 27.57], [-1.77, 8.94, 28.49], [0.36, 6.93, 28.5], [-4.55, 9.53, 7.51], [-6.99, 6.41, 7.51], [1.47, 2.66, 8.5], [-5.97, 5.31, 8.56], [3.0, 4.04, 9.37], [-4.74, 6.58, 9.38], [-7.35, 6.63, 10.19], [0.51, 3.99, 10.19], [-8.52, 5.31, 10.96], [-5.77, 7.97, 11.2], [0.06, 0.85, 12.08], [2.89, 4.46, 12.08], [-7.13, 7.12, 12.95], [0.28, 3.5, 12.95], [4.22, 5.31, 13.85], [1.47, 2.66, 14.09], [0.32, 1.36, 14.92], [2.62, 3.95, 14.92], [-4.62, 9.26, 15.62], [-6.92, 6.67, 15.62], [-5.77, 7.96, 16.44], [-8.52, 5.31, 16.69], [2.83, 3.5, 17.58], [-4.58, 7.12, 17.58], [-4.38, 9.78, 18.46], [-7.16, 6.15, 18.46], [1.47, 2.66, 19.36], [-5.97, 5.31, 19.6], [3.07, 4.01, 20.42], [-4.82, 6.61, 20.42], [-7.37, 6.61, 21.13], [0.52, 4.01, 21.13], [-8.52, 5.31, 21.95], [-5.77, 7.96, 22.2], [0.08, 0.84, 23.09], [2.87, 4.47, 23.09], [-7.1, 7.12, 24.0], [0.26, 3.5, 23.99], [4.22, 5.31, 24.8], [1.48, 2.66, 25.1], [0.27, 1.37, 25.92], [2.67, 3.95, 25.9], [-4.52, 9.28, 26.67], [-7.0, 6.68, 26.71], [-5.72, 7.95, 27.41], [-8.49, 5.32, 27.61], [3.08, 3.79, 28.54], [-4.69, 6.96, 28.53], [0.15, 4.22, 7.51], [3.2, 6.41, 7.51], [-3.62, 2.66, 8.5], [4.22, 5.31, 8.56], [-2.1, 4.04, 9.37], [-0.05, 1.27, 9.38], [2.84, 6.63, 10.19], [-4.59, 3.99, 10.19], [1.67, 5.31, 10.96], [-1.07, 2.66, 11.2], [0.45, 6.16, 12.08], [-2.21, 4.46, 12.08], [-2.43, 1.81, 12.95], [-4.82, 3.5, 12.95], [-0.88, 5.31, 13.85], [-3.62, 2.66, 14.09], [0.72, 6.67, 14.92], [-2.47, 3.95, 14.92], [0.08, 3.95, 15.62], [-2.23, 1.36, 15.62], [-1.07, 2.66, 16.44], [1.67, 5.31, 16.69], [-2.27, 3.5, 17.58], [0.12, 1.81, 17.58], [0.32, 4.47, 18.46], [3.03, 6.15, 18.46], [-3.62, 2.66, 19.36], [4.22, 5.31, 19.6], [-2.03, 4.01, 20.42], [-0.12, 1.3, 20.42], [2.82, 6.61, 21.13], [-4.57, 4.01, 21.13], [1.67, 5.31, 21.95], [-1.07, 2.66, 22.2], [0.48, 6.15, 23.09], [-2.23, 4.47, 23.09], [-2.41, 1.8, 23.97], [-4.84, 3.51, 23.98], [-0.88, 5.31, 24.79], [-3.63, 2.64, 25.06], [0.66, 6.67, 25.87], [-2.42, 3.93, 25.86], [0.15, 3.94, 26.67], [-2.34, 1.35, 26.63], [-1.11, 2.64, 27.36], [1.63, 5.31, 27.57], [-2.14, 3.69, 28.45], [-0.18, 1.53, 28.56], [-3.53, 2.42, 42.89], [2.4, 5.26, 41.69], [-1.34, 1.73, 40.24], [2.37, 5.26, 38.8], [-3.55, 2.42, 37.4], [2.37, 5.26, 35.99], [-1.37, 1.71, 34.62], [2.35, 5.29, 33.19], [1.03, 7.02, 31.49], [0.23, 4.46, 30.91], [-6.35, 5.6, 42.89], [-0.42, 8.45, 41.69], [-4.16, 4.92, 40.24], [-0.45, 8.45, 38.8], [-6.37, 5.61, 37.4], [-0.45, 8.45, 35.99], [-4.14, 4.92, 34.64], [-5.99, 3.33, 33.14], [-2.57, 8.8, 31.14], [-1.86, 6.29, 31.5], [-2.19, 6.67, 42.89], [-1.76, 4.2, 41.69], [-0.01, 5.98, 40.24], [-1.79, 4.2, 38.8], [-2.22, 6.67, 37.4], [-1.78, 4.2, 35.99], [0.04, 6.06, 34.63], [-1.48, 4.16, 33.27], [-4.82, 5.29, 31.37], [-2.68, 3.62, 30.86], [0.63, 3.48, 42.89], [-8.73, 6.32, 41.69], [2.81, 2.79, 40.24], [1.03, 1.01, 38.8], [0.6, 3.48, 37.4], [1.03, 1.01, 35.99], [2.9, 2.8, 34.53], [1.01, 1.21, 33.22], [-0.53, 1.79, 30.88], [-4.99, 9.87, 31.95], [-5.01, 9.85, 42.89], [-4.58, 7.39, 41.69], [-2.83, 9.16, 40.24], [-4.61, 7.39, 38.8], [-5.04, 9.86, 37.4], [-4.6, 7.39, 35.99], [-2.85, 9.22, 34.64], [-4.34, 7.32, 33.13], [2.7, 3.42, 30.73], [-7.4, 6.09, 30.79]], "relaxed_positions_A": [[-4.95, 4.22, 7.51], [-1.89, 6.41, 7.51], [-3.22, 7.97, 8.5], [-0.88, 5.31, 8.56], [-7.19, 4.04, 9.37], [0.35, 6.58, 9.38], [-2.25, 6.63, 10.19], [-4.19, 9.3, 10.19], [-3.42, 5.31, 10.96], [-0.68, 7.97, 11.2], [-4.64, 6.16, 12.08], [-7.3, 4.46, 12.08], [-2.03, 7.12, 12.95], [-4.42, 8.81, 12.95], [-5.97, 5.31, 13.85], [-3.22, 7.96, 14.09], [-4.38, 6.67, 14.92], [-2.07, 9.26, 14.92], [-5.02, 3.95, 15.62], [-1.83, 6.67, 15.62], [-0.68, 7.96, 16.44], [-3.42, 5.31, 16.69], [-1.87, 8.81, 17.58], [0.52, 7.12, 17.58], [-4.78, 4.47, 18.46], [-2.07, 6.15, 18.46], [-3.22, 7.96, 19.36], [-0.88, 5.31, 19.6], [-7.12, 4.01, 20.42], [0.27, 6.61, 20.42], [-2.27, 6.61, 21.13], [-4.18, 9.32, 21.13], [-3.42, 5.31, 21.95], [-0.68, 7.96, 22.2], [-4.62, 6.15, 23.09], [-7.32, 4.47, 23.09], [-2.03, 7.12, 23.97], [-4.41, 8.81, 23.98], [-5.96, 5.31, 24.88], [-3.21, 7.97, 25.12], [-4.42, 6.7, 25.93], [-2.03, 9.26, 25.89], [-4.94, 3.98, 26.7], [-1.9, 6.64, 26.67], [-0.66, 7.95, 27.43], [-3.41, 5.31, 27.7], [-1.74, 8.9, 28.54], [0.38, 6.96, 28.55], [-4.55, 9.53, 7.51], [-6.99, 6.41, 7.51], [1.47, 2.66, 8.5], [-5.97, 5.31, 8.56], [3.0, 4.04, 9.37], [-4.74, 6.58, 9.38], [-7.35, 6.63, 10.19], [0.51, 3.99, 10.19], [-8.52, 5.31, 10.96], [-5.77, 7.97, 11.2], [0.06, 0.85, 12.08], [2.89, 4.46, 12.08], [-7.13, 7.12, 12.95], [0.28, 3.5, 12.95], [4.22, 5.31, 13.85], [1.47, 2.66, 14.09], [0.32, 1.36, 14.92], [2.62, 3.95, 14.92], [-4.62, 9.26, 15.62], [-6.92, 6.67, 15.62], [-5.77, 7.96, 16.44], [-8.52, 5.31, 16.69], [2.83, 3.5, 17.58], [-4.58, 7.12, 17.58], [-4.38, 9.78, 18.46], [-7.16, 6.15, 18.46], [1.47, 2.66, 19.36], [-5.97, 5.31, 19.6], [3.07, 4.01, 20.42], [-4.82, 6.61, 20.42], [-7.37, 6.61, 21.13], [0.52, 4.01, 21.13], [-8.52, 5.31, 21.95], [-5.77, 7.96, 22.2], [0.08, 0.84, 23.09], [2.87, 4.47, 23.09], [-7.11, 7.12, 23.99], [0.29, 3.5, 23.97], [4.23, 5.31, 24.88], [1.48, 2.67, 25.12], [0.3, 1.36, 25.92], [2.68, 3.94, 25.92], [-4.51, 9.27, 26.69], [-6.98, 6.67, 26.72], [-5.7, 7.95, 27.45], [-8.48, 5.32, 27.72], [3.09, 3.75, 28.6], [-4.7, 6.99, 28.6], [0.15, 4.22, 7.51], [3.2, 6.41, 7.51], [-3.62, 2.66, 8.5], [4.22, 5.31, 8.56], [-2.1, 4.04, 9.37], [-0.05, 1.27, 9.38], [2.84, 6.63, 10.19], [-4.59, 3.99, 10.19], [1.67, 5.31, 10.96], [-1.07, 2.66, 11.2], [0.45, 6.16, 12.08], [-2.21, 4.46, 12.08], [-2.43, 1.81, 12.95], [-4.82, 3.5, 12.95], [-0.88, 5.31, 13.85], [-3.62, 2.66, 14.09], [0.72, 6.67, 14.92], [-2.47, 3.95, 14.92], [0.08, 3.95, 15.62], [-2.23, 1.36, 15.62], [-1.07, 2.66, 16.44], [1.67, 5.31, 16.69], [-2.27, 3.5, 17.58], [0.12, 1.81, 17.58], [0.32, 4.47, 18.46], [3.03, 6.15, 18.46], [-3.62, 2.66, 19.36], [4.22, 5.31, 19.6], [-2.03, 4.01, 20.42], [-0.12, 1.3, 20.42], [2.82, 6.61, 21.13], [-4.57, 4.01, 21.13], [1.67, 5.31, 21.95], [-1.07, 2.66, 22.2], [0.48, 6.15, 23.09], [-2.23, 4.47, 23.09], [-2.42, 1.8, 23.97], [-4.82, 3.5, 23.98], [-0.88, 5.31, 24.87], [-3.62, 2.65, 25.11], [0.68, 6.68, 25.9], [-2.45, 3.95, 25.88], [0.18, 3.92, 26.66], [-2.33, 1.35, 26.65], [-1.05, 2.61, 27.42], [1.64, 5.29, 27.68], [-2.05, 3.69, 28.49], [-0.16, 1.52, 28.58], [-3.64, 2.51, 42.88], [2.29, 5.35, 41.68], [-1.46, 1.82, 40.23], [2.26, 5.35, 38.8], [-3.67, 2.51, 37.39], [2.26, 5.35, 35.99], [-1.49, 1.79, 34.65], [2.27, 5.33, 33.15], [0.88, 7.04, 31.44], [0.18, 4.45, 30.78], [-6.46, 5.69, 42.88], [-0.53, 8.53, 41.68], [-4.27, 5.0, 40.23], [-0.56, 8.54, 38.8], [-6.48, 5.69, 37.39], [-0.56, 8.54, 35.99], [-4.23, 4.96, 34.59], [-6.19, 3.34, 33.11], [-2.77, 8.71, 31.08], [-1.87, 6.27, 31.43], [-2.3, 6.75, 42.88], [-1.87, 4.29, 41.68], [-0.12, 6.06, 40.23], [-1.9, 4.29, 38.8], [-2.33, 6.76, 37.39], [-1.89, 4.29, 35.99], [-0.09, 6.11, 34.55], [-1.56, 4.13, 33.19], [-5.12, 5.36, 31.46], [-3.06, 3.83, 30.8], [0.52, 3.57, 42.88], [-8.84, 6.41, 41.68], [2.7, 2.88, 40.23], [0.92, 1.1, 38.8], [0.49, 3.57, 37.39], [0.92, 1.1, 35.99], [2.72, 2.85, 34.53], [0.87, 1.17, 33.23], [-1.03, 1.96, 31.33], [-5.11, 9.89, 31.87], [-5.12, 9.94, 42.88], [-4.69, 7.47, 41.68], [-2.94, 9.25, 40.23], [-4.72, 7.47, 38.8], [-5.15, 9.94, 37.39], [-4.71, 7.47, 35.99], [-2.97, 9.28, 34.63], [-4.45, 7.41, 33.13], [2.57, 3.33, 30.78], [-7.67, 6.01, 30.81]], "largest_force_eV_per_A": 0.044}, "notes_on_the_results": {"warnings": ["The joined cell has rearranged, moving an atom of Au in AuSn by 3.3 Å, and another search could end elsewhere.", "Alone, the slab of AuSn has rearranged, moving an atom of Au by 2.9 Å. Its bare levels are that slab's, and the work is measured against it."]}, "run_times": ["structure search with the learned potential PET-MAD and D3 (194 atoms): 448 s on 16 vCPUs (AMD EPYC).", "r²SCAN+rVV10 potentials and edges of a bulk crystal in our DFT code (12 atoms): 18 s on 16 vCPUs (AMD EPYC).", "HSE06 band edges of a bulk crystal in our DFT code (12 atoms): 48 s on 16 vCPUs (AMD EPYC).", "r²SCAN+rVV10 relaxation of a slab in our DFT code, 6 runs (144 to 194 atoms): 399 to 4,780 s each on 16 vCPUs (AMD EPYC).", "r²SCAN+rVV10 single point of a slab in our DFT code, 2 runs (194 atoms): 1,704 to 3,293 s each on 60 vCPUs (AMD EPYC, Intel Xeon).", "r²SCAN+rVV10 single point of a slab in our DFT code (144 atoms): 780 s on 16 vCPUs (AMD EPYC).", "r²SCAN+rVV10 relaxation of a slab in our DFT code, 2 runs (50 atoms): 73 to 216 s each on 16 vCPUs (AMD EPYC).", "r²SCAN+rVV10 single point of a slab in our DFT code, 2 runs (50 atoms): 120 to 140 s each on 16 vCPUs (AMD EPYC)."]}